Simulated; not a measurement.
{"material": "Cmcm CaTi₂O₄(001) on P-31m BaSb₂O₆(11-20)", "family": "metals on semiconductors and insulators", "design": {"substrate": "BaSb2O6", "film": "CaTi2O4", "fit": 1}, "method": "One abrupt interface between two stoichiometric slabs in vacuum, at 0 K, with the film strained to the substrate. Indices are on the axes of each space group's standard setting. Each crystal was relaxed beforehand in r²SCAN+rVV10 in VASP. The learned potential PET-MAD ranked its faces and endings, and with D3 chose the arrangement, and but for magnetic metals and some other magnets set the film's thinning and inner displacements and each slab's far face, which DFT holds as they are. r²SCAN+rVV10 in our DFT code (PAW, 480 eV, dipole correction) relaxed up to 6 Å on each side of the interface, and the same atoms of each slab alone, for up to three pairs of endings. The values are those of the pair with the highest work of separation less the cost of its two cuts, which is the potential's less what the bare slabs gain in DFT. Band edges are those of the unstrained bulk crystals in HSE06, plus any spin–orbit shift from r²SCAN in VASP, lined up by the atoms' potentials in each slab's middle, and followed to the interface along any field there.", "check_against_measurements": {"summary": "The barriers were compared with published measurements on 249 pairs, whatever face was measured and with a pair's two barriers related by its measured gap, and were 0.45 eV off for electrons and 0.53 for holes (root mean square), with the largest misses on wide gaps. Their differences between two substrates under one metal beat predicting none, though for electrons only narrowly without the gaps of over 5 eV, but those between two metals on one substrate didn't: they were 0.44 eV off against 0.38, though 70% of those measured at 0.2 eV or more had the right sign. The works were compared with those of 62 pairs, mostly from liquid drops on ceramics or glass and then raised by 28% (the median by which the solid metals' calculated surface energies exceed their liquids' measured surface tensions), and were 0.76 J/m² too high on average, most of all on nitrides, SiC and diamond, and their differences were worse than predicting none (1.04 against 0.54 J/m²). The dipole is unchecked. Where two metals' barriers were calculated to differ by 0.65 eV or more, the measured difference was typically a third of that, so a ranking of metals is the calculation's, and may not hold in real contacts. The 25 electron barriers that were calculated at 0.6 eV or less, with 1.5 eV or more for holes, were 0.5 eV too low on average. About a fifth of the library was added after this comparison: most of its magnets, ordered alloys and semimetals, every crystal of over 24 atoms, and those with Pr, Nd or a noble gas. Eleven electron barriers with those metals, seven of them Cr's, were then 0.77 eV off, or 0.43 without Cr on BN, which was 2.2 eV too low. Three more were stopped unfinished.", "properties": {"electron barrier": {"bar": "missed, with an error in a change of substrate of 0.63 eV, against a bar of 0.40 and 1.31 for predicting no change", "least_change_taken_as_resolved": "0.65 eV"}, "hole barrier": {"bar": "missed, with an error in a change of substrate of 0.80 eV, against a bar of 0.40 and 1.71 for predicting no change", "least_change_taken_as_resolved": "0.8 eV"}}, "failed": {"a barrier's change between two metals on one substrate": "an error of 0.44 eV, against a bar of 0.40 and 0.38 for predicting no change", "work of separation": "an error in a change of 1.04 J/m², against a bar of 0.45 and 0.54 for predicting no change"}}, "known_limit": "Against measurements of liquid metals on crystals with a gap, this method's works of separation did worse than predicting no change. They are those of ideal, clean faces, and can be many times the measured ones, above all on diamond, SiC and nitrides.", "warnings": ["Nothing tests how far the two crystals would react in time, or whether this interface could be grown. Other faces, endings or oxygen contents can give very different values."], "caution": "Some of these results are doubtful; see the notes after them.", "substrate": {"formula": "BaSb2O6", "space_group": "P-31m", "lattice_lengths_A": [5.313, 5.313, 5.758], "face": "(11-20)", "cells_in_the_ending": 1, "outer_planes_before_relaxing": "O₂, O at 0.4 Å, BaSb₂ at 1.0 Å, O at 1.6 Å", "on_the_relaxed_bare_face": "each element's outermost atom lies at a depth of 0.0 Å for O, 1.0 Å for Ba and 1.1 Å for Sb", "hse06_gap_eV": 4.87, "r2scan_rvv10_gap_without_spin_orbit_coupling_eV": 3.77, "spin_orbit_coupling_included": true, "bare_ionisation_energy_eV": 8.59, "bare_electron_affinity_eV": 3.73}, "film": {"formula": "CaTi2O4", "space_group": "Cmcm", "lattice_lengths_A": [3.07, 9.7, 10.027], "face": "(001)", "cells_in_the_ending": 1, "outer_planes_before_relaxing": "O, Ti at 0.4 Å, O at 1.1 Å, Ti at 1.7 Å", "on_the_relaxed_bare_face": "each element's outermost atom lies at a depth of 0.0 Å for O, 0.6 Å for Ti and 3.5 Å for Ca", "note": "The lattice lengths are the unstrained crystal's, and the bare levels the strained film's.", "bare_work_function_eV": 2.86}, "fit": "7 cells of CaTi₂O₄(001) on 2 of BaSb₂O₆(11-20), with [5-10] along [1-100], in 106.0 Å² and 273 atoms; the film is strained by +1.4% and +0.3% in the plane and −0.4% along its normal", "values": {"electron_barrier_eV": 0.88, "hole_barrier_eV": 3.99, "work_of_separation_J_per_m2": 2.9, "shortest_distance_across_A": 1.7, "interface_dipole_eV": -1.75}, "standard_errors": {}, "definitions": {"electron_barrier_eV": "The substrate's conduction edge less the Fermi level.", "hole_barrier_eV": "The Fermi level less the substrate's valence edge.", "work_of_separation_J_per_m2": "The energy to part the interface into two relaxed slabs, with the film still strained.", "shortest_distance_across_A": "The shortest distance between an atom of the substrate and one of the film.", "interface_dipole_eV": "How far joining raises the film's levels against the substrate's, from where a common vacuum level puts them."}, "search": ["the learned potential PET-MAD, with D3's dispersion, relaxed 32 placings of 2 pairs of endings, and has a work of separation of 2.84 J/m² for this one", "BaSb₂O₆ ends, before relaxing and in one cell of its face, in O₂, O at 0.4 Å, BaSb₂ at 1.0 Å, O at 1.6 Å", "CaTi₂O₄ ends, before relaxing and in one cell of its face, in O, Ti at 0.4 Å, O at 1.1 Å, Ti at 1.7 Å"], "other_endings": ["in the same DFT with CaTi₂O₄ ending in CaO, O at 1.4 Å, Ti at 1.9 Å, O at 2.5 Å, which ranks 0.34 J/m² behind: electron barrier −0.08 eV, hole barrier 4.95 eV, dipole −1.07 eV and work of separation 2.57 J/m², with a bare work function of 2.57 eV for CaTi₂O₄ and Ca–O nearest across (its joined cell's furthest atom, of O, moved 2.35 Å; less sure, for charge in r²SCAN's own bands, a negative barrier, a rearranged joined cell and the start of a reaction or of mixing)"], "bonding": "shortest distance across 1.70 Å (Ti–O, the film's atom first); contacts within 1.17 times their covalent radii and 0.7 Å of both atoms' shortest: Ti–O 5.7 per nm² at 1.70–1.87 Å, O–Sb 0.9 per nm² at 2.33 Å, O–Ba 1.9 per nm² at 2.79–2.87 Å", "structure": {"cell_A": [[0.0, 9.203, 0.0], [-11.517, 0.0, 0.0], [0.0, 0.0, 46.08]], "symbols": "O O O Ba Sb Sb O O O O O O Ba Sb Sb O O O O O O Ba Sb Sb O O O O O O Ba Sb Sb O O O O O O Ba Sb Sb O O O O O O Ba Sb Sb O O O O O O Ba Sb Sb O O O O O O Ba Sb Sb O O O O O O Ba Sb Sb O O O O O O Ba Sb Sb O O O O O O Ba Sb Sb O O O O O O Ba Sb Sb O O O O O O Ba Sb Sb O O O O O O Ba Sb Sb O O O Ca O O Ti O Ti O Ca O O Ti O Ti O Ca O O Ti O Ti O Ca O O Ti O Ti O Ca O O Ti O Ti O Ca O O Ti O Ti O Ca O O Ti O Ti O Ca O O Ti O Ti O Ca O O Ti O Ti O Ca O O Ti O Ti O Ca O O Ti O Ti O Ca O O Ti O Ti O Ca O O Ti O Ti O Ca O O Ti O Ti O Ca O O Ti O Ti O Ca O O Ti O Ti O Ca O O Ti O Ti O Ca O O Ti O Ti O Ca O O Ti O Ti O Ca O O Ti O Ti O Ca O O Ti O Ti O", "substrate_atoms": 126, "positions_from_the_learned_potential_A": [[-1.78, 1.76, 6.51], [-1.79, 7.44, 6.51], [-1.23, 4.6, 7.33], [-5.9, 9.2, 7.54], [-2.46, 6.14, 7.64], [-2.46, 3.06, 7.64], [-3.75, 4.6, 7.71], [-3.89, 7.27, 8.58], [-3.89, 1.93, 8.58], [-1.61, 6.41, 9.38], [-1.61, 2.8, 9.39], [-1.76, 0.0, 9.63], [-5.57, 4.6, 10.06], [-2.88, 1.54, 10.27], [-2.88, 7.66, 10.27], [-4.04, 9.2, 10.81], [-4.0, 2.83, 11.29], [-4.0, 6.38, 11.29], [-1.76, 1.77, 11.91], [-1.76, 7.43, 11.91], [-1.76, 4.6, 12.32], [-5.76, 9.2, 12.93], [-2.88, 6.14, 12.93], [-2.88, 3.07, 12.93], [-4.0, 4.6, 13.55], [-4.0, 7.43, 13.95], [-4.0, 1.77, 13.95], [-1.76, 6.37, 14.57], [-1.76, 2.83, 14.57], [-1.76, 9.2, 14.98], [-5.76, 4.6, 15.59], [-2.88, 1.53, 15.59], [-2.88, 7.67, 15.59], [-4.0, 9.2, 16.2], [-4.0, 2.83, 16.61], [-4.0, 6.37, 16.61], [-1.76, 1.77, 17.23], [-1.76, 7.43, 17.23], [-1.76, 4.6, 17.63], [-5.76, 9.2, 18.25], [-2.88, 6.14, 18.25], [-2.88, 3.07, 18.25], [-4.0, 4.6, 18.86], [-3.95, 7.48, 19.26], [-3.98, 1.79, 19.36], [-1.72, 6.35, 19.86], [-1.77, 2.9, 19.95], [-1.69, 0.03, 20.36], [-5.73, 4.6, 20.87], [-2.82, 1.55, 20.98], [-2.83, 7.64, 20.9], [-3.9, 9.19, 21.61], [-4.04, 2.69, 22.15], [-3.98, 6.36, 21.87], [-1.65, 1.87, 22.64], [-1.69, 7.34, 22.5], [-2.07, 4.57, 23.53], [-5.73, 9.12, 23.51], [-2.98, 6.38, 23.72], [-2.98, 2.84, 23.79], [-4.58, 3.49, 24.78], [-1.43, 7.15, 25.03], [-3.25, 1.11, 24.79], [-7.54, 1.76, 6.51], [-7.55, 7.44, 6.51], [-6.99, 4.6, 7.33], [-0.14, 9.2, 7.54], [-8.22, 6.14, 7.64], [-8.22, 3.06, 7.64], [-9.51, 4.6, 7.71], [-9.65, 7.27, 8.58], [-9.65, 1.93, 8.58], [-7.37, 6.41, 9.38], [-7.37, 2.8, 9.39], [-7.52, 0.0, 9.63], [-11.33, 4.6, 10.06], [-8.64, 1.54, 10.27], [-8.64, 7.66, 10.27], [-9.8, 9.2, 10.81], [-9.76, 2.83, 11.29], [-9.76, 6.38, 11.29], [-7.52, 1.77, 11.91], [-7.52, 7.43, 11.91], [-7.52, 4.6, 12.32], [0.0, 9.2, 12.93], [-8.64, 6.14, 12.93], [-8.64, 3.07, 12.93], [-9.76, 4.6, 13.55], [-9.76, 7.43, 13.95], [-9.76, 1.77, 13.95], [-7.52, 6.37, 14.57], [-7.52, 2.83, 14.57], [-7.52, 9.2, 14.98], [0.0, 4.6, 15.59], [-8.64, 1.53, 15.59], [-8.64, 7.67, 15.59], [-9.76, 9.2, 16.2], [-9.76, 2.83, 16.61], [-9.76, 6.37, 16.61], [-7.52, 1.77, 17.23], [-7.52, 7.43, 17.23], [-7.52, 4.6, 17.63], [0.0, 9.2, 18.25], [-8.64, 6.14, 18.25], [-8.64, 3.07, 18.25], [-9.76, 4.6, 18.86], [-9.78, 7.42, 19.29], [-9.78, 1.81, 19.32], [-7.53, 6.35, 19.89], [-7.49, 2.83, 19.87], [-7.54, 9.18, 20.23], [-11.45, 4.64, 20.97], [-8.59, 1.53, 20.9], [-8.64, 7.65, 20.91], [-9.69, 0.03, 21.6], [-9.63, 2.78, 22.08], [-9.77, 6.5, 22.06], [-7.27, 1.76, 22.42], [-7.38, 7.46, 22.45], [-7.61, 4.7, 22.76], [-11.41, 9.17, 23.58], [-8.4, 6.3, 23.71], [-8.29, 3.03, 23.56], [-10.21, 1.94, 25.09], [-6.51, 6.28, 24.86], [-8.25, 8.73, 24.92], [-7.09, 7.54, 39.53], [-4.28, 0.14, 39.57], [-6.88, 0.31, 38.32], [-4.87, 8.96, 37.87], [-9.61, 0.41, 37.18], [-7.77, 8.95, 36.55], [-5.78, 8.38, 36.15], [-5.66, 1.09, 34.73], [-8.3, 8.62, 34.73], [-5.77, 8.38, 33.3], [-7.77, 8.94, 32.86], [-9.62, 0.41, 32.23], [-4.88, 8.97, 31.6], [-6.88, 0.33, 31.16], [-6.99, 7.62, 29.68], [-4.34, 0.12, 29.79], [-6.77, 0.4, 28.4], [-4.91, 9.0, 27.88], [-9.53, 0.44, 27.42], [-7.73, 9.01, 26.51], [-5.77, 8.45, 26.27], [-2.15, 8.85, 39.53], [-10.86, 1.46, 39.57], [-1.94, 1.63, 38.32], [-11.45, 1.08, 37.87], [-4.68, 1.72, 37.18], [-2.83, 1.06, 36.55], [-0.84, 0.49, 36.15], [-0.73, 2.41, 34.73], [-3.36, 0.73, 34.73], [-0.83, 0.49, 33.3], [-2.83, 1.05, 32.86], [-4.68, 1.72, 32.23], [-11.46, 1.08, 31.6], [-1.95, 1.64, 31.16], [-2.06, 8.94, 29.71], [-10.95, 1.39, 29.78], [-1.91, 1.68, 28.33], [-11.48, 1.04, 27.88], [-4.6, 1.81, 27.37], [-2.76, 1.1, 26.58], [-0.87, 0.43, 26.31], [-5.44, 4.91, 39.53], [-2.63, 6.72, 39.57], [-5.24, 6.89, 38.32], [-3.22, 6.33, 37.87], [-7.97, 6.98, 37.18], [-6.12, 6.32, 36.55], [-4.13, 5.75, 36.15], [-4.02, 7.66, 34.73], [-6.65, 5.99, 34.73], [-4.13, 5.75, 33.3], [-6.12, 6.31, 32.86], [-7.97, 6.98, 32.23], [-3.23, 6.34, 31.6], [-5.24, 6.9, 31.16], [-5.34, 5.0, 29.7], [-2.72, 6.68, 29.8], [-5.16, 7.0, 28.38], [-3.27, 6.35, 27.89], [-7.89, 7.03, 27.37], [-6.03, 6.44, 26.5], [-4.14, 5.77, 26.34], [-0.51, 6.22, 39.53], [-9.21, 8.03, 39.57], [-0.3, 8.2, 38.32], [-9.81, 7.65, 37.87], [-3.03, 8.3, 37.18], [-1.19, 7.63, 36.55], [-10.71, 7.06, 36.15], [-10.6, 8.98, 34.73], [-1.71, 7.3, 34.73], [-10.71, 7.06, 33.3], [-1.19, 7.63, 32.86], [-3.03, 8.29, 32.23], [-9.82, 7.65, 31.6], [-0.3, 8.22, 31.16], [-0.45, 6.29, 29.77], [-9.28, 7.98, 29.79], [-0.21, 8.24, 28.43], [-9.83, 7.68, 27.9], [-2.97, 8.36, 27.37], [-1.13, 7.64, 26.65], [-10.68, 6.99, 26.36], [-8.73, 0.97, 39.53], [-5.92, 2.77, 39.57], [-8.53, 2.94, 38.32], [-6.52, 2.39, 37.87], [-11.26, 3.04, 37.18], [-9.41, 2.38, 36.55], [-7.42, 1.8, 36.15], [-7.31, 3.72, 34.73], [-9.94, 2.04, 34.73], [-7.42, 1.8, 33.3], [-9.41, 2.37, 32.86], [-11.26, 3.04, 32.23], [-6.53, 2.39, 31.6], [-8.53, 2.96, 31.16], [-8.62, 1.04, 29.7], [-5.99, 2.75, 29.79], [-8.44, 3.02, 28.41], [-6.56, 2.38, 27.84], [-11.18, 3.1, 27.46], [-9.44, 2.38, 26.54], [-7.47, 1.8, 26.3], [-3.8, 2.28, 39.53], [-0.99, 4.09, 39.57], [-3.59, 4.26, 38.32], [-1.58, 3.7, 37.87], [-6.32, 4.35, 37.18], [-4.48, 3.69, 36.55], [-2.49, 3.12, 36.15], [-2.37, 5.04, 34.73], [-5.0, 3.36, 34.73], [-2.48, 3.12, 33.3], [-4.48, 3.68, 32.86], [-6.32, 4.35, 32.23], [-1.59, 3.71, 31.6], [-3.59, 4.27, 31.16], [-3.71, 2.36, 29.7], [-1.07, 4.03, 29.79], [-3.52, 4.3, 28.34], [-1.58, 3.7, 27.86], [-6.26, 4.43, 27.32], [-4.41, 3.77, 26.57], [-2.42, 3.14, 26.23], [-10.38, 3.6, 39.53], [-7.57, 5.4, 39.57], [-10.17, 5.57, 38.32], [-8.16, 5.02, 37.87], [-1.39, 5.67, 37.18], [-11.06, 5.0, 36.55], [-9.07, 4.43, 36.15], [-8.95, 6.35, 34.73], [-0.07, 4.67, 34.73], [-9.06, 4.43, 33.3], [-11.06, 5.0, 32.86], [-1.39, 5.66, 32.23], [-8.17, 5.02, 31.6], [-10.17, 5.59, 31.16], [-10.3, 3.62, 29.75], [-7.64, 5.36, 29.76], [-10.12, 5.59, 28.45], [-8.14, 4.94, 27.87], [-1.3, 5.72, 27.47], [-10.92, 5.1, 26.86], [-9.18, 4.42, 26.32]], "relaxed_positions_A": [[-1.78, 1.76, 6.51], [-1.79, 7.44, 6.51], [-1.23, 4.6, 7.33], [-5.9, 9.2, 7.54], [-2.46, 6.14, 7.64], [-2.46, 3.06, 7.64], [-3.75, 4.6, 7.71], [-3.89, 7.27, 8.58], [-3.89, 1.93, 8.58], [-1.61, 6.41, 9.38], [-1.61, 2.8, 9.39], [-1.76, 0.0, 9.63], [-5.57, 4.6, 10.06], [-2.88, 1.54, 10.27], [-2.88, 7.66, 10.27], [-4.04, 9.2, 10.81], [-4.0, 2.83, 11.29], [-4.0, 6.38, 11.29], [-1.76, 1.77, 11.91], [-1.76, 7.43, 11.91], [-1.76, 4.6, 12.32], [-5.76, 9.2, 12.93], [-2.88, 6.14, 12.93], [-2.88, 3.07, 12.93], [-4.0, 4.6, 13.55], [-4.0, 7.43, 13.95], [-4.0, 1.77, 13.95], [-1.76, 6.37, 14.57], [-1.76, 2.83, 14.57], [-1.76, 9.2, 14.98], [-5.76, 4.6, 15.59], [-2.88, 1.53, 15.59], [-2.88, 7.67, 15.59], [-4.0, 9.2, 16.2], [-4.0, 2.83, 16.61], [-4.0, 6.37, 16.61], [-1.76, 1.77, 17.23], [-1.76, 7.43, 17.23], [-1.76, 4.6, 17.63], [-5.76, 9.2, 18.25], [-2.88, 6.14, 18.25], [-2.88, 3.07, 18.25], [-4.0, 4.6, 18.86], [-3.94, 7.5, 19.23], [-3.97, 1.8, 19.35], [-1.71, 6.38, 19.84], [-1.77, 2.9, 19.94], [-1.7, 0.05, 20.36], [-5.74, 4.59, 20.89], [-2.83, 1.57, 20.99], [-2.83, 7.66, 20.88], [-3.91, 9.2, 21.58], [-4.03, 2.69, 22.15], [-3.99, 6.36, 21.8], [-1.66, 1.88, 22.66], [-1.72, 7.36, 22.48], [-2.14, 4.57, 23.48], [-5.73, 9.12, 23.51], [-3.02, 6.38, 23.68], [-2.99, 2.84, 23.83], [-4.64, 3.48, 24.72], [-1.48, 7.05, 24.98], [-3.3, 1.07, 24.74], [-7.54, 1.76, 6.51], [-7.55, 7.44, 6.51], [-6.99, 4.6, 7.33], [-0.14, 9.2, 7.54], [-8.22, 6.14, 7.64], [-8.22, 3.06, 7.64], [-9.51, 4.6, 7.71], [-9.65, 7.27, 8.58], [-9.65, 1.93, 8.58], [-7.37, 6.41, 9.38], [-7.37, 2.8, 9.39], [-7.52, 0.0, 9.63], [-11.33, 4.6, 10.06], [-8.64, 1.54, 10.27], [-8.64, 7.66, 10.27], [-9.8, 9.2, 10.81], [-9.76, 2.83, 11.29], [-9.76, 6.38, 11.29], [-7.52, 1.77, 11.91], [-7.52, 7.43, 11.91], [-7.52, 4.6, 12.32], [0.0, 9.2, 12.93], [-8.64, 6.14, 12.93], [-8.64, 3.07, 12.93], [-9.76, 4.6, 13.55], [-9.76, 7.43, 13.95], [-9.76, 1.77, 13.95], [-7.52, 6.37, 14.57], [-7.52, 2.83, 14.57], [-7.52, 9.2, 14.98], [0.0, 4.6, 15.59], [-8.64, 1.53, 15.59], [-8.64, 7.67, 15.59], [-9.76, 9.2, 16.2], [-9.76, 2.83, 16.61], [-9.76, 6.37, 16.61], [-7.52, 1.77, 17.23], [-7.52, 7.43, 17.23], [-7.52, 4.6, 17.63], [0.0, 9.2, 18.25], [-8.64, 6.14, 18.25], [-8.64, 3.07, 18.25], [-9.76, 4.6, 18.86], [-9.77, 7.43, 19.26], [-9.77, 1.8, 19.3], [-7.53, 6.35, 19.87], [-7.49, 2.82, 19.85], [-7.55, 9.18, 20.21], [-11.47, 4.65, 20.98], [-8.59, 1.52, 20.88], [-8.65, 7.65, 20.9], [-9.7, 0.03, 21.55], [-9.63, 2.77, 22.06], [-9.79, 6.51, 22.0], [-7.26, 1.76, 22.38], [-7.41, 7.46, 22.44], [-7.67, 4.71, 22.72], [-11.41, 9.16, 23.55], [-8.43, 6.31, 23.69], [-8.28, 3.02, 23.53], [-10.26, 1.98, 25.02], [-6.6, 6.22, 24.82], [-8.3, 8.7, 24.86], [-7.1, 7.53, 39.48], [-4.29, 0.14, 39.51], [-6.9, 0.3, 38.26], [-4.89, 8.95, 37.81], [-9.63, 0.4, 37.12], [-7.78, 8.94, 36.49], [-5.79, 8.37, 36.09], [-5.68, 1.08, 34.67], [-8.31, 8.61, 34.67], [-5.79, 8.37, 33.24], [-7.78, 8.93, 32.81], [-9.63, 0.4, 32.17], [-4.9, 8.96, 31.54], [-6.9, 0.32, 31.11], [-6.99, 7.62, 29.61], [-4.35, 0.1, 29.72], [-6.81, 0.41, 28.33], [-4.9, 9.0, 27.8], [-9.54, 0.45, 27.36], [-7.77, 9.0, 26.45], [-5.79, 8.43, 26.22], [-2.17, 8.84, 39.48], [-10.87, 1.45, 39.51], [-1.96, 1.62, 38.26], [-11.47, 1.07, 37.81], [-4.69, 1.71, 37.12], [-2.85, 1.05, 36.49], [-0.86, 0.48, 36.09], [-0.74, 2.4, 34.67], [-3.37, 0.72, 34.67], [-0.85, 0.48, 33.24], [-2.85, 1.04, 32.81], [-4.69, 1.71, 32.17], [-11.48, 1.07, 31.54], [-1.96, 1.63, 31.11], [-2.07, 8.93, 29.67], [-10.96, 1.37, 29.72], [-1.91, 1.65, 28.23], [-11.48, 1.0, 27.82], [-4.61, 1.83, 27.35], [-2.8, 1.03, 26.53], [-0.85, 0.37, 26.22], [-5.46, 4.9, 39.48], [-2.65, 6.71, 39.51], [-5.25, 6.88, 38.26], [-3.24, 6.32, 37.81], [-7.98, 6.97, 37.12], [-6.14, 6.31, 36.49], [-4.15, 5.74, 36.09], [-4.03, 7.65, 34.67], [-6.67, 5.98, 34.67], [-4.14, 5.74, 33.24], [-6.14, 6.3, 32.81], [-7.99, 6.97, 32.17], [-3.25, 6.33, 31.54], [-5.25, 6.89, 31.11], [-5.36, 4.98, 29.67], [-2.74, 6.66, 29.73], [-5.18, 6.94, 28.31], [-3.29, 6.33, 27.84], [-7.91, 7.03, 27.36], [-6.07, 6.4, 26.46], [-4.15, 5.77, 26.25], [-0.52, 6.22, 39.48], [-9.23, 8.02, 39.51], [-0.31, 8.19, 38.26], [-9.82, 7.64, 37.81], [-3.05, 8.29, 37.12], [-1.2, 7.62, 36.49], [-10.73, 7.05, 36.09], [-10.61, 8.97, 34.67], [-1.73, 7.29, 34.67], [-10.72, 7.05, 33.24], [-1.2, 7.62, 32.81], [-3.05, 8.28, 32.17], [-9.83, 7.64, 31.54], [-0.32, 8.21, 31.11], [-0.46, 6.28, 29.71], [-9.29, 7.98, 29.73], [-0.25, 8.22, 28.38], [-9.85, 7.71, 27.84], [-2.97, 8.31, 27.33], [-1.12, 7.62, 26.58], [-10.7, 7.01, 26.3], [-8.75, 0.96, 39.48], [-5.94, 2.76, 39.51], [-8.54, 2.93, 38.26], [-6.53, 2.38, 37.81], [-11.27, 3.03, 37.12], [-9.43, 2.37, 36.49], [-7.44, 1.79, 36.09], [-7.32, 3.71, 34.67], [-9.96, 2.03, 34.67], [-7.43, 1.79, 33.24], [-9.43, 2.36, 32.81], [-11.28, 3.03, 32.17], [-6.54, 2.38, 31.54], [-8.54, 2.95, 31.11], [-8.63, 1.04, 29.66], [-6.0, 2.74, 29.73], [-8.46, 2.98, 28.34], [-6.58, 2.36, 27.8], [-11.18, 3.06, 27.44], [-9.45, 2.36, 26.47], [-7.45, 1.81, 26.22], [-3.81, 2.27, 39.48], [-1.0, 4.08, 39.51], [-3.61, 4.25, 38.26], [-1.59, 3.7, 37.81], [-6.34, 4.34, 37.12], [-4.49, 3.68, 36.49], [-2.5, 3.11, 36.09], [-2.39, 5.03, 34.67], [-5.02, 3.35, 34.67], [-2.5, 3.11, 33.24], [-4.49, 3.67, 32.81], [-6.34, 4.34, 32.17], [-1.6, 3.7, 31.54], [-3.61, 4.26, 31.11], [-3.69, 2.37, 29.62], [-1.11, 4.01, 29.71], [-3.57, 4.3, 28.25], [-1.58, 3.72, 27.75], [-6.27, 4.41, 27.26], [-4.48, 3.81, 26.51], [-2.44, 3.14, 26.08], [-10.39, 3.59, 39.48], [-7.58, 5.39, 39.51], [-10.19, 5.56, 38.26], [-8.18, 5.01, 37.81], [-1.4, 5.66, 37.12], [-11.07, 5.0, 36.49], [-9.08, 4.42, 36.09], [-8.97, 6.34, 34.67], [-0.08, 4.66, 34.67], [-9.08, 4.42, 33.24], [-11.07, 4.99, 32.81], [-1.4, 5.66, 32.17], [-8.19, 5.01, 31.54], [-10.19, 5.58, 31.11], [-10.31, 3.61, 29.68], [-7.66, 5.34, 29.7], [-10.16, 5.57, 28.37], [-8.15, 4.94, 27.8], [-1.34, 5.74, 27.45], [-10.98, 5.08, 26.8], [-9.18, 4.42, 26.27]], "largest_force_eV_per_A": 0.095}, "notes_on_the_results": {"warnings": ["The joined cell has rearranged, moving an atom of O in BaSb₂O₆ by 3.4 Å, and another search could end elsewhere.", "The crystals have begun to react or mix, and the values include that. These atoms have lost at least half of their shortest bonds to their own crystal, and are bonded to the other: 3 O of BaSb₂O₆ (from Sb to Ti).", "Relaxation hadn't settled in the joined cell (0.10 eV/Å)."]}, "run_times": ["structure search with the learned potential PET-MAD and D3 (273 atoms): 618 s on 16 vCPUs (Intel Xeon).", "r²SCAN+rVV10 potentials and edges of a bulk crystal in our DFT code (9 atoms): 5 s on 16 vCPUs (AMD EPYC).", "HSE06 band edges of a bulk crystal in our DFT code (9 atoms): 8 s on 16 vCPUs (AMD EPYC).", "r²SCAN+rVV10 relaxation of a slab in our DFT code, 5 runs (147 to 273 atoms): 526 to 6,802 s each on 16 vCPUs (AMD EPYC, Intel Xeon).", "r²SCAN+rVV10 single point of a slab in our DFT code (273 atoms): 2,501 s on 60 vCPUs (Intel Xeon).", "r²SCAN+rVV10 relaxation of a slab in our DFT code, 2 runs (126 to 273 atoms): 127 to 1,131 s each on 16 vCPUs (AMD EPYC).", "r²SCAN+rVV10 single point of a slab in our DFT code (126 atoms): 218 s on 16 vCPUs (AMD EPYC).", "r²SCAN+rVV10 single point of a slab in our DFT code, 2 runs (147 atoms): 489 to 748 s each on 16 vCPUs (AMD EPYC).", "r²SCAN+rVV10 single point of a slab in our DFT code (273 atoms): 433 s on 60 vCPUs (Intel Xeon)."]}